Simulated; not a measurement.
{"property": "local vibrational modes of a defect", "host": "zinc-blende ZnSe", "formula": "ZnSe", "defect": "Cl on a site of Se paired with an interstitial H", "symbol": "Cl_Se–H_i", "charge": "0", "space_group_of_the_host": "F-43m", "series": ["Local modes of an interstitial H paired with another defect, in zinc-blende ZnSe", "Local modes of Cl_Se–H_i in zinc-blende ZnSe, by charge", "Local modes of Cl_Se–H_i(0) across hosts"], "method": "Every value is calculated by DFT, and not measured, in the plane-wave PAW program VASP 6.6.1, and is in the meta-GGA r²SCAN unless it's under another method's name. The cell has 64 sites, on the lattice of r²SCAN in our DFT code, with a shifted 2×2×2 k-mesh, a cutoff of 500 eV and the PAW files Cl_GW, H_GW, Se_GW and Zn_GW. Each run began with a rough one in PBEsol. The form and spin that it starts from were the lowest at this charge in HSE06, in a search of many sites, shapes and spins in our DFT code, on an earlier build, in which this charge is stable for some Fermi levels. That leaves out states whose carrier spreads into the host's bands. Such a search misses a lower form in about 4% of cases. r²SCAN relaxed that start, and moved each light atom (H#2 and Cl#1) by ±0.02 Å along three axes. The other force constants began as the perfect supercell's in r²SCAN, with guessed springs for new bonds. Those that a local mode needs were then calculated, by further moves along it, until at least 95% of it lay along calculated moves. That analysis is by our own code. To compare methods, r²SCAN, the screened hybrid HSE06 and the GGAs PBEsol and RPBE were each set to relax the defect in a cell of 64 sites with one k-point, and to move it there along the highest of those modes, up to three (only the highest of a degenerate set), allowing for a small change in their shape. All keep that one lattice. Each method's own would change its values. A stretch's anharmonic levels solve Schrödinger's equation on r²SCAN's curve along that mode alone. That leaves out its coupling to bends, rotation and the neighbours' own motion, which matters most for H between two atoms or in a strong hydrogen bond. There is no dispersion term, spin–orbit coupling, temperature or zero-point expansion of the lattice.", "lab_check": "For modes of H, r²SCAN passed a check against 43 measured lines, mostly stretches, in Si, Ge, III–V and II–VI compounds and oxides. Taking the anharmonic fundamental where one is given, it was 3.3% off on average and 12% at worst, and its changes between defects in one host were 15% off, with the right sign in all 61 that were over 3%. Ten of those stretches have only a harmonic value, which was 5% too high on average. With the same anharmonic shifts, HSE06 was about 4% off (mostly too high), PBEsol 6% (mostly too low) and RPBE 3%. For modes of heavier atoms, r²SCAN passed a check against 45 measured lines in semiconductors, with none in an oxide. It found no mode for one. Its harmonic values of the rest were 2.0% off on average and 9% at worst, and its changes between defects in one host were 8% off, with the right sign in 269 of the 270 that were over 3%. HSE06 was about 2% off, and PBEsol and RPBE 3 to 4% too low. Over both H and heavier atoms, 45 isotope shifts were 4.6% off. Most of the measured lines were read in abstracts, reviews and tables, and no mode in a gap of the host's bands was among them.", "known_error": "No larger cell was tried in this host. In silicon, a cell of this size with this k-mesh mostly gave wavenumbers up to 3% lower than one of 216 sites, and another structure for H beside Pt or Ag. Harder PAW files at 950 eV changed 115 defects' modes by 0.5% on average and 7% at most. Moving every atom changed three defects' by at most 0.2%. A mode near a band's edge can count as local in one cell and not in another, and one can be missed if it's weakly localised, above all in a gap, or if it lies mostly on a displaced neighbour. Under 1,000 cm⁻¹ HSE06's values, which come from its forces, are now and then rough. ", "definitions": "A local mode here lies outside the perfect crystal's phonon bands (over 1% above their top, or in a gap and 2.5% clear of them), and has at least 30% of its kinetic energy on the light atoms and their neighbours. The defect's other atoms may have modes of their own, which are given apart, and only where they were calculated and lie over 2% above the bands. The point group is that of the atoms within about 3 Å of the defect, to 0.05 Å. Modes that it makes degenerate are given as one, at their mean, since the cell's shape and its k-points can split them, and can lower the point group too. Wavenumbers are harmonic unless they're called anharmonic, and are for each element's commonest isotope. Whether a mode shows in infrared absorption or Raman scattering isn't calculated. A light atom's force constants and own wavenumbers are with every other atom held, along its three principal axes, and aren't lines of a spectrum. Its quartiles are those of the wavenumbers among which its kinetic energy along that axis is shared once all atoms move. Inside the host's bands these are rough, since they rest mostly on the perfect crystal's force constants, and are no sharp lines. A small v is a vacancy.", "structure_in_r²SCAN": {"shape": "One Cl lies 0.69 Å from a 4-fold site of Se, with 4 Zn at 2.37 to 2.91 Å and 1 H at 2.61 Å. One H lies between the sites, with 2 Zn at 1.69 Å. Those two atoms are 2.61 Å apart.", "point_group": "C2v", "atoms_Å": {"Cl#1": "0.000 0.000 0.000", "H#2": "-0.001 0.001 2.608", "Zn#3": "-1.187 1.187 2.381", "Zn#4": "1.185 -1.185 2.381", "Zn#5": "-1.525 -1.523 -0.984", "Zn#6": "1.523 1.525 -0.985"}, "largest_force_left_eV/Å": 0.003}, "electrons_in_r²SCAN": {"net_spin_μB": 0, "least_gap_within_one_spin_at_the_k_point_eV": 2.79, "energies_of_other_net_spins_above_it_unrelaxed_with_64_sites_and_one_k_point_eV": {"2 μB": 2.79}}, "top_of_the_host's_phonon_bands_in_r²SCAN": "248 cm⁻¹, from the force constants of a perfect cell of 216 sites. Those lack the long-range field of the longest longitudinal optical waves, which may lie higher, or in a gap. Without that field a gap among the optical bands can also close, and a mode in it then isn't listed.", "local_modes": [{"r²SCAN_wavenumber_cm⁻¹": 1622, "degeneracy": 1, "lies": "553% above the host's phonon bands", "motion": "H#2 moves to and fro between Zn#3 and Zn#4, lengthening one distance as it shortens the other: an asymmetric stretch.", "shares_of_its_kinetic_energy": {"H#2": 0.99}, "moves_for_a_longest_of_1": {"H#2": "0.71 -0.71 0.00"}, "changes_of_bonds_with_those_moves": {"H#2–Zn#3": 1.0, "H#2–Zn#4": -1.0}, "direction_of_H#2's_move": "0° from a ⟨110⟩ direction", "isotopes_in_r²SCAN": [{"change": "D in place of H at H#2", "wavenumber_cm⁻¹": 1151, "shift_cm⁻¹": -471.3, "ratio_of_H's_to_D's": 1.41}], "anharmonic_in_r²SCAN": {"fundamental_cm⁻¹": "not given, as the stretch pulls on the neighbours too hard for one coordinate to describe it, which makes its harmonic value rough too", "change_in_Zn#3–H#2_in_Å_and_energy_in_eV": ["-0.363 0.863", "-0.182 0.176", "0.000 0.000", "0.182 0.176", "0.363 0.862"]}, "by_method_with_64_sites_and_one_k_point_cm⁻¹": {"r²SCAN": 1623, "HSE06": 1624, "PBEsol": 1559, "RPBE": 1608}, "methods'_range_as_%_of_their_mean": 4.1}, {"r²SCAN_wavenumber_cm⁻¹": 797, "degeneracy": 1, "lies": "221% above the host's phonon bands", "motion": "H#2 moves across its bonds to Zn#3 and Zn#4: a bend, or wag.", "shares_of_its_kinetic_energy": {"H#2": 0.97, "Cl#1": 0.03}, "moves_for_a_longest_of_1": {"H#2": "0.00 0.00 1.00"}, "changes_of_bonds_with_those_moves": {"H#2–Zn#3": 0.14, "H#2–Zn#4": 0.14, "Cl#1–H#2": 1.03}, "direction_of_H#2's_move": "0° from a ⟨100⟩ direction", "isotopes_in_r²SCAN": [{"change": "D in place of H at H#2", "wavenumber_cm⁻¹": 572, "shift_cm⁻¹": -224.8, "ratio_of_H's_to_D's": 1.393}, {"change": "³⁷Cl in place of ³⁵Cl at Cl#1", "wavenumber_cm⁻¹": 797, "shift_cm⁻¹": -0.5}], "by_method_with_64_sites_and_one_k_point_cm⁻¹": {"r²SCAN": 801, "HSE06": 785, "PBEsol": 747, "RPBE": 769}, "methods'_range_as_%_of_their_mean": 7.0}, {"r²SCAN_wavenumber_cm⁻¹": 616, "degeneracy": 1, "lies": "148% above the host's phonon bands", "motion": "H#2 moves across its bonds to Zn#3 and Zn#4: a bend, or wag.", "shares_of_its_kinetic_energy": {"H#2": 0.98}, "moves_for_a_longest_of_1": {"H#2": "0.71 0.71 0.00"}, "direction_of_H#2's_move": "0° from a ⟨110⟩ direction", "isotopes_in_r²SCAN": [{"change": "D in place of H at H#2", "wavenumber_cm⁻¹": 440, "shift_cm⁻¹": -175.9, "ratio_of_H's_to_D's": 1.4}], "by_method_with_64_sites_and_one_k_point_cm⁻¹": {"r²SCAN": 616, "HSE06": 586, "PBEsol": 548, "RPBE": 547}, "methods'_range_as_%_of_their_mean": 12.0}, {"r²SCAN_wavenumber_cm⁻¹": 253, "degeneracy": 1, "lies": "2% above the host's phonon bands, but so near them that the longest longitudinal optical waves, which the cell lacks, may reach it", "shares_of_its_kinetic_energy": {"Cl#1": 0.49, "Zn#5": 0.06, "Zn#6": 0.05, "Zn#3": 0.02, "Zn#4": 0.02}, "moves_for_a_longest_of_1": {"Cl#1": "0.71 0.71 0.00", "H#2": "-0.18 -0.18 0.00", "Zn#3": "-0.11 -0.11 0.00", "Zn#4": "-0.11 -0.11 0.00", "Zn#5": "-0.18 -0.17 0.03", "Zn#6": "-0.17 -0.17 -0.03"}, "changes_of_bonds_with_those_moves": {"Cl#1–Zn#5": 1.12, "Cl#1–Zn#6": -1.12}, "direction_of_Cl#1's_move": "0° from a ⟨110⟩ direction", "isotopes_in_r²SCAN": [{"change": "³⁷Cl in place of ³⁵Cl at Cl#1", "no_value": "It then mixes with other modes, or no longer counts as local."}]}], "light_atoms_in_r²SCAN": [{"atom": "H#2", "neighbours_Å": {"Zn#3": 1.692, "Zn#4": 1.692}, "angle_between_them_°": 165, "principal_axes": [{"axis": "-0.71 0.71 0.00", "force_constant_eV/Å²": 9.69, "own_wavenumber_cm⁻¹": 1617, "quartiles_cm⁻¹": [1620, 1620, 1620]}, {"axis": "0.00 0.00 1.00", "force_constant_eV/Å²": 2.29, "own_wavenumber_cm⁻¹": 786, "quartiles_cm⁻¹": [800, 800, 800]}, {"axis": "0.71 0.71 0.00", "force_constant_eV/Å²": 1.38, "own_wavenumber_cm⁻¹": 611, "quartiles_cm⁻¹": [620, 620, 620]}], "harmonic_zero_point_energy_saved_by_D_meV": 54}, {"atom": "Cl#1", "neighbours_Å": {"Zn#5": 2.369, "Zn#6": 2.369, "H#2": 2.608, "Zn#4": 2.911, "Zn#3": 2.913}, "principal_axes": [{"axis": "0.71 0.71 0.00", "force_constant_eV/Å²": 6.55, "own_wavenumber_cm⁻¹": 226, "quartiles_cm⁻¹": [210, 240, 250]}, {"axis": "0.00 0.00 1.00", "force_constant_eV/Å²": 4.93, "own_wavenumber_cm⁻¹": 196, "quartiles_cm⁻¹": [100, 150, 190]}, {"axis": "-0.71 0.71 0.00", "force_constant_eV/Å²": 1.11, "own_wavenumber_cm⁻¹": 93, "quartiles_cm⁻¹": [70, 100, 100]}]}], "bonds_by_method_with_64_sites_and_one_k_point_Å": {"mean from H#2 to Zn#3 and Zn#4": {"r²SCAN": 1.693, "HSE06": 1.702, "PBEsol": 1.705, "RPBE": 1.699}, "mean from Cl#1 to Zn#5 and Zn#6": {"r²SCAN": 2.367, "HSE06": 2.369, "PBEsol": 2.361, "RPBE": 2.385}}, "host_crystal": {"primitive_cell_Å": ["2.8333 -2.8333 0.0000", "-2.8333 0.0000 -2.8333", "2.8333 2.8333 0.0000"], "supercell_matrices": {"64 sites": [[-2, 0, 2], [-2, 0, -2], [-2, -4, -2]]}}, "run_times": ["r²SCAN relaxation, force constants and local modes, in VASP, in the small cell, on a 2×2×2 k-mesh (65 atoms): 8,487 s on 32 vCPUs (Intel Xeon).", "r²SCAN relaxation and displacements, in VASP, in the small cell (65 atoms): 970 s on 16 vCPUs (AMD EPYC).", "HSE06 relaxation and displacements, in VASP, in the small cell (65 atoms): 1,730 s on 32 vCPUs (AMD EPYC).", "PBEsol relaxation and displacements, in VASP, in the small cell (65 atoms): 426 s on 16 vCPUs (AMD EPYC).", "RPBE relaxation and displacements, in VASP, in the small cell (65 atoms): 625 s on 16 vCPUs (AMD EPYC).", "r²SCAN single point at another spin, in VASP, in the small cell (65 atoms): 150 s on 32 vCPUs (Intel Xeon)."]}